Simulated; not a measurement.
{"formula": "Ca5Pd", "space_group": "Pnma", "property": "orbital make-up of the electronic states", "method": {"name": "r²SCAN, with Löwdin's projections of the states", "program": "our DFT code", "known_error": "In our tests on 61 crystals, our DFT code and VASP agreed within 0.05 eV on a centre and 1 point on a share nine times in ten, but another choice of orbitals often changes a share by 10 to 60% of itself, and typically moves a centre by 0.1 eV, or by 0.3 for an early metal's d and 0.7 for a metal's p."}, "notes": ["Our DFT code projects the states on free atoms' orbitals, made orthogonal by Löwdin's method, and our own script averages over energy, so counts and shares are approximate.", "A shell's centre is the mean energy of the middle 80% of its filled states, over all its element's atoms, and its marks are the means around their 10% and 90% points. Its count includes its share of the bonds, so a formally empty shell has one too.", "Energies are from the Fermi level, and states are counted down to −12 eV. A shell may have gaps between its marks, so its centre is a mean and needn't be a level. Weight in a distant band can pull a mark far out, and the centre too.", "Densities of states are of both spins, and are converged to about 5%, except beside narrow peaks and in dips. Those at the Fermi level are averaged over about 0.1 eV, so beside a steep edge they take in its tail.", "The rest of the states lies in shells that aren't named, such as most elements' outer s, or in no orbital, as between the atoms. Most metals' empty p shells aren't projected on, so their neighbours' counts and shares take in part of that weight.", "The empty d shell of Ca is projected on for the shares, and not for the counts.", "The d shell of Ca is wide enough to take in part of the neighbours' states, so its weight at the Fermi level can be too high."], "caution": "The crystal's structure or ground state is in some doubt; see the notes after the results.", "structure": {"cell": {"a": 7.673, "b": 16.352, "c": 6.813}, "sites": [["Ca", "4c", 0.0941, 0.25, 0.1548], ["Ca", "8d", 0.0377, 0.6433, 0.3261], ["Ca", "8d", 0.1886, 0.5601, 0.8465], ["Pd", "4c", 0.2589, 0.25, 0.5423]], "relaxed_in": "r²SCAN", "starting_structure": "a guess, made by putting other elements into another crystal's structure, and relaxing or resizing it with learned potentials"}, "values": {"filled_shells": {"Pd 4d": {"electrons_per_atom": 9.7, "centre_eV": -3.06, "lower_mark_eV": -3.2, "upper_mark_eV": -2.9}}, "states_at_the_fermi_level_per_eV_per_atom": 0.74, "mean_states_per_eV_per_atom_in_ranges_from_the_fermi_level": {"−1.5 to 0 eV": 0.59, "−0.3 to 0 eV": 0.68, "0 to 0.3 eV": 0.92, "0 to 1.5 eV": 1.17}, "shares_at_the_fermi_level_percent": {"Ca 3d": 63, "Pd 4d": 2, "the rest": 35}, "states_at_the_fermi_level_per_eV_per_atom_of_its_element": {"Ca 3d": 0.56, "Pd 4d": 0.071}}, "ground_state": {"method": "r²SCAN", "program": "our DFT code", "energy_above_hull_meV_per_atom": 0, "magnetic_order": "none"}, "notes_on_the_results": {"notes": ["Within 1.5 eV of the Fermi level the density of states, per eV and atom and averaged over about 0.1 eV, is highest (1.49) at +0.65 eV. Within 1.5 eV of the Fermi level it is lowest (0.44) at the lower end of that range.", "The remaining notes are on the crystal's structure and ground state.", "Learned potentials relaxed some other structures of this formula and put them higher, and DFT didn't calculate them, so one may still be lower."]}, "run_times": {"this_property": ["Our DFT code, r²SCAN single point with density of states, 2 runs (24 atoms, 75 k-points, 360-point k-mesh for the density of states): 98 s to 1.9 min each on 16 vCPUs (AMD EPYC).", "Of these, the runs added for the analysis of the shells (methods run: r²SCAN) used 30 vCPU-minutes.", "Of these, the runs added for the analysis of the Fermi level (methods run: r²SCAN) used 26 vCPU-minutes.", "A calculation may also rest on runs that weren't added for it."]}}